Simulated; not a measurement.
{"material": "amorphous Si₅₂Al₁₉Sc₁₉Ti₁₀ oxide", "family": "silicate, aluminate and oxynitride glasses", "design": {"Al": 19, "Mg": 0, "Sr": 0, "La": 0, "Y": 0, "Sc": 19, "Ta": 0, "Ti": 10, "nitrogen": 0}, "nominal_atomic_percent": {"Si": 18.5, "Al": 6.76, "Sc": 6.76, "Ti": 3.56, "O": 64.41}, "method": "One small cell of this glass, which a learned potential quenched from the melt. r²SCAN in the DFT code relaxed the atoms without spin, in a cell whose volume the potential had set, and HSE06 was run on the result. A gap lies between a cell's highest filled and lowest empty levels at Γ, so tail and defect states count. The formation energy is from the elements' crystals and O₂ and N₂ molecules, with no correction. The quench is many orders of magnitude faster than any real melt's, and the glass has no hydrogen or pores, so a deposited film may be denser or lighter. This composition may crystallise or unmix when it is really melted.", "check_against_measurements": "None of these values has been checked against measurements.", "atoms_in_the_cell": {"Al": 5, "O": 51, "Sc": 5, "Si": 15, "Ti": 3}, "shows_crystalline_order": false, "formation_energy_ev_per_atom": -3.058, "r2scan_gap_ev": 3.106, "hse06_gap_ev": 4.398, "relaxation": {"converged": true, "steps": 7, "energy_change_ev": -0.218, "largest_force_left_ev_per_angstrom": 0.033}, "structure_from_the_learned_potential": {"cubic_cell_side_angstrom": 10.311, "positions_angstrom": {"Al": [[4.315, 0.994, 8.858], [6.464, 7.594, 4.023], [5.793, 5.91, 1.469], [7.909, 4.977, 4.842], [2.644, 8.763, 7.891]], "O": [[3.786, 6.275, 4.858], [1.411, 0.012, 5.11], [8.523, 10.208, 8.954], [7.107, 4.82, 1.348], [6.067, 0.881, 9.237], [8.825, 8.132, 7.465], [5.605, 10.235, 1.849], [8.13, 5.912, 6.259], [4.403, 2.47, 7.865], [1.548, 2.752, 0.496], [6.227, 8.622, 10.095], [2.217, 2.419, 6.109], [3.831, 2.221, 1.96], [9.712, 1.538, 5.549], [9.823, 5.598, 0.942], [3.05, 10.221, 2.609], [6.39, 9.837, 7.061], [0.834, 9.25, 8.088], [1.097, 6.546, 9.254], [9.532, 10.235, 3.526], [2.525, 5.712, 7.199], [0.306, 0.396, 0.999], [3.591, 0.541, 0.109], [10.255, 7.915, 2.521], [3.078, 4.828, 9.75], [5.186, 6.288, 10.26], [1.136, 6.359, 4.944], [9.607, 8.102, 10.01], [6.076, 7.592, 2.235], [8.076, 8.098, 4.009], [4.623, 3.774, 4.963], [8.771, 5.929, 8.857], [0.401, 1.593, 8.667], [8.305, 2.336, 2.149], [6.285, 5.833, 4.352], [9.318, 3.006, 10.309], [8.012, 9.368, 1.678], [6.456, 7.011, 8.027], [7.187, 0.746, 4.914], [5.461, 8.857, 4.734], [2.716, 8.158, 6.183], [0.858, 4.109, 8.565], [4.63, 5.119, 2.551], [7.769, 1.723, 7.284], [8.989, 4.931, 3.427], [4.539, 0.744, 5.394], [3.997, 8.016, 8.677], [7.695, 3.325, 5.203], [1.866, 4.977, 2.432], [3.125, 0.149, 7.781], [0.956, 1.84, 3.243]], "Sc": [[1.28, 0.935, 7.098], [3.218, 9.584, 4.622], [8.777, 1.051, 0.741], [3.068, 4.105, 1.3], [0.42, 6.049, 3.071]], "Si": [[0.252, 0.85, 4.311], [4.74, 5.162, 4.185], [4.187, 0.674, 1.623], [5.404, 7.458, 9.204], [2.454, 6.55, 5.797], [5.96, 10.209, 5.533], [6.456, 8.948, 1.33], [9.612, 8.952, 8.621], [7.171, 0.493, 8.153], [8.012, 6.706, 7.625], [0.454, 2.907, 9.562], [1.987, 5.29, 8.693], [9.036, 8.82, 2.955], [8.088, 1.892, 5.698], [9.9, 6.483, 9.909]], "Ti": [[8.648, 4.059, 1.678], [1.664, 1.237, 1.661], [3.945, 2.496, 6.141]]}}, "structure_relaxed_by_dft": {"cubic_cell_side_angstrom": 10.311, "positions_angstrom": {"Al": [[4.343, 0.961, 8.873], [6.49, 7.595, 4.019], [5.812, 5.907, 1.498], [7.936, 4.98, 4.835], [2.615, 8.733, 7.925]], "O": [[3.799, 6.287, 4.84], [1.397, 0.027, 5.096], [8.538, 10.208, 8.937], [7.127, 4.818, 1.385], [6.111, 0.889, 9.283], [8.778, 8.122, 7.467], [5.615, 10.252, 1.851], [8.125, 5.919, 6.251], [4.494, 2.385, 7.815], [1.552, 2.771, 0.509], [6.179, 8.583, 10.105], [2.254, 2.413, 6.192], [3.831, 2.235, 1.971], [9.687, 1.547, 5.519], [9.832, 5.587, 0.92], [3.068, 10.229, 2.634], [6.348, 9.872, 7.091], [0.802, 9.238, 8.063], [1.087, 6.546, 9.196], [9.513, 10.247, 3.508], [2.498, 5.687, 7.156], [0.303, 0.445, 1.019], [3.621, 0.541, 0.132], [10.294, 7.942, 2.485], [3.055, 4.779, 9.679], [5.194, 6.229, 10.278], [1.163, 6.434, 4.894], [9.597, 8.078, 9.987], [6.079, 7.601, 2.237], [8.113, 8.073, 3.991], [4.634, 3.788, 4.974], [8.742, 5.917, 8.857], [0.452, 1.584, 8.692], [8.321, 2.383, 2.205], [6.309, 5.835, 4.322], [9.307, 2.981, 0.022], [8.009, 9.36, 1.658], [6.418, 6.981, 8.023], [7.141, 0.767, 4.936], [5.484, 8.84, 4.75], [2.727, 8.164, 6.196], [0.796, 4.117, 8.575], [4.632, 5.121, 2.553], [7.775, 1.729, 7.283], [9.016, 4.964, 3.421], [4.493, 0.691, 5.391], [3.961, 7.963, 8.707], [7.675, 3.333, 5.197], [1.877, 5.014, 2.351], [3.109, 0.12, 7.831], [0.964, 1.855, 3.253]], "Sc": [[1.306, 0.925, 7.137], [3.173, 9.587, 4.614], [8.75, 1.135, 0.834], [3.096, 4.143, 1.252], [0.451, 6.072, 3.049]], "Si": [[0.233, 0.86, 4.297], [4.754, 5.159, 4.183], [4.186, 0.696, 1.648], [5.378, 7.401, 9.214], [2.46, 6.561, 5.778], [5.941, 10.195, 5.55], [6.449, 8.958, 1.319], [9.589, 8.931, 8.612], [7.187, 0.506, 8.167], [7.986, 6.687, 7.63], [0.439, 2.906, 9.573], [1.959, 5.266, 8.651], [9.06, 8.812, 2.919], [8.07, 1.903, 5.695], [9.897, 6.463, 9.882]], "Ti": [[8.677, 4.112, 1.697], [1.659, 1.291, 1.665], [3.975, 2.481, 6.138]]}}, "run_times": ["a learned potential's quench at 7 K/ps in LAMMPS, 4 melts to a run, 4 runs (399 to 402 atoms): 4,331 to 5,026 s each on 4 vCPUs (AMD EPYC).", "a learned potential's quench of 6 small cells in LAMMPS (79 atoms): 285 s on 4 vCPUs (AMD EPYC).", "r²SCAN relaxation, 6 runs (79 to 81 atoms): 39 to 58 s each on 16 vCPUs (AMD EPYC, Intel Xeon).", "r²SCAN single point, 6 runs (79 to 81 atoms): 6 to 10 s each on 16 vCPUs (AMD EPYC, Intel Xeon).", "HSE06 single point, 6 runs (79 to 81 atoms): 11 to 44 s each on 16 vCPUs (AMD EPYC)."]}